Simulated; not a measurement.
{"reaction": "HfH2(CH3O)2 + AlH3 → HfH3(CH3O) + AlH2(CH3O)", "what": "Exchange of ligands in the gas: CH3O on Hf changes places with H on the Al of AlH3.", "about": "One reaction of two uncharged molecules in the gas. The first is a precursor for atomic layer or chemical vapour deposition, a fragment of one or the product of its earlier exchanges, and the other a co-reactant, etchant, by-product or radical that it may meet. Such reactions run where doses overlap, and are only analogues of those on a surface. The reaction was listed by rule, so the same pair may react faster in another way, and its molecules may never have been made. Each is taken as a monomer, though some, such as BH3 and many of Al's, dimerise. Formulas show which atoms are joined, and no multiple bonds.", "method": {"program": "PySCF 2.15.1, in Gaussian basis sets with density fitting. Elements beyond Kr have scalar-relativistic core potentials, and lighter ones no relativity.", "search": "The learned potential OrbMol-v2 searched each molecule's shapes, conformers and spins. It sought the path from random guesses with the bonds half made, and by drawing the free molecules together, and followed each saddle down on both sides. Isomers of one complex are taken to interconvert freely.", "structures": "The lowest few forms of each molecule and the lowest path's saddles were relaxed in ωB97X-D3(BJ), in def2-TZVP with def2-SVP on C and H. So were that path's intermediates, and the reactants' complex and the deepest one where the potential binds them by over 34 kJ/mol, in one whole spin. That functional also gave the harmonic vibrations (by finite differences), the dipoles, the Mayer bond orders and the Hirshfeld charges, whose free atoms are spherical, spin-restricted Hartree–Fock ones.", "energies": "Single points on those structures in def2-TZVPD, with no counterpoise correction. ωB97M-V is the main method, and each molecule has the spin that is lowest in it. Open shells are unrestricted, and so is a singlet saddle, pair's complex or molecule with a partly filled d shell, where ωB97X-D3(BJ) finds that lower. Those states were tested for stability only in that functional, from which the others start. The d⁰ molecules of Cr, Ru and Os were tested too, unless a doubt says otherwise, but are taken as open shells only where all four functionals prefer that by 8 kJ/mol or more, since exact exchange favours it. Other singlet molecules are restricted and untested. r²SCAN has no exact exchange, and usually puts barriers too low. Spin–orbit coupling is left out, but for the levels of free O, OH and halogen atoms, which are from separate first-order PBE0 runs in our DFT code.", "CCSD(T)": "On restricted Hartree–Fock orbitals with a frozen core, in def2-TZVPP, plus MP2's change on going to def2-QZVPP. It isn't extrapolated to a complete basis. Transition metals' outer s and p shells, and the d shells of Ga to Br and In to I, are correlated in these valence bases with no counterpoise correction, which overbinds their saddles and complexes (by up to 26 kJ/mol, or 39%, in a few tests in MP2).", "thermal_terms": "Ideal gases at 1 bar, of rigid rotors with unscaled harmonic vibrations, each in one conformer. The entropy of modes under about 100 cm⁻¹ is damped by Grimme's formula. All the methods share these terms.", "rates": "Transition-state theory from the free reactants over each saddle, with Eckart's tunnelling. That is in series with their meeting, as hard spheres 5 Å across, and with the products' parting, by detailed balance with such a meeting (or for a single product, with its falling apart at kT/h). They're forward rates, in the limit of high pressure, with any complex in a steady state. An error of 10 kJ/mol changes one eightfold at 300 °C. The shared entropies' error can be tenfold too, and isn't in the spread."}, "known_errors": ["Against measurements on small molecules, ωB97M-V missed three of our five marks. Its reaction enthalpies are off by 7 kJ/mol on average (8%) in 27 cases with no transition metal, which passed, and by 20 (24%) in 14 with one, which missed. Its 16 rates of abstraction are off threefold on average, which passed. Its 12 other rates are off twentyfold, and their changes between like cases by 106%, which missed. The worst are its only two of transition metals: Ti(NMe2)4 with NH3 is ten million times too slow, for no known reason, and Fe(CO)4 with H2, which changes spin, 20,000 times too fast. Its 20 activation energies are off by 7 kJ/mol (42%), which missed. In that order CCSD(T), which lacks that Ti case, is off by 6%, 16%, elevenfold, eightfold and 21%. Four more cases have no calculated rate. Nearly all the rates are of silanes and germanes, and none is of Mo, W, Ru, Rh or Ir, nor of an exchange between centres, a silylation, an addition to an oxo or a transfer of O.", "In 47 random cases with a rate, most of them small, a separate search from other random starts gave one over ten times higher in 1 (2%), by 300,000 times, and over ten times lower in 2.", "DFT refines only the potential's lowest saddle for a stage, unless that fails. "], "molecules": {"HfH2(CH3O)2": {"spin": "singlet", "reacting_bonds": ["Hf–O 1.91 Å, order 1.07"], "charges_e": ["Hf +0.74"], "dipole_D": 3.27, "symmetry_number": 2}, "AlH3": {"spin": "singlet", "reacting_bonds": ["Al–H 1.59 Å, order 0.95"], "charges_e": ["Al +0.49"], "dipole_D": 0.0, "symmetry_number": 6}, "HfH3(CH3O)": {"spin": "singlet", "reacting_bonds": ["Hf–H 1.87 Å, order 0.96"], "charges_e": ["Hf +0.73"], "dipole_D": 2.43, "symmetry_number": 3}, "AlH2(CH3O)": {"spin": "singlet", "reacting_bonds": ["Al–O 1.69 Å, order 1.17"], "charges_e": ["Al +0.56"], "dipole_D": 1.04, "symmetry_number": 1}}, "reaction_enthalpy_at_298_K_kJ_mol": {"ωB97M-V": 65.6, "PW6B95-D3(BJ)": 68.7, "PBE0-D3(BJ)": 69.1, "r²SCAN-D4": 68.6, "CCSD(T)": 72.7, "range": "7.1 kJ/mol, 10% of their mean size", "signs": "agree"}, "of_which_zero_point_kJ_mol": 2.7, "reaction_entropy_at_298_K_J_mol_K": 0.4, "ωB97M-V_reaction_free_energy_at_1_bar_kJ_mol": {"100 °C": 64.8, "200 °C": 63.8, "300 °C": 62.6, "400 °C": 61.4}, "paths": [{"whole_spin": "singlet", "tries": 88, "path": "The lowest found. A lower one may exist.", "stages": [{"saddle_between": "the reactants' complex and the products' complex, by descents in DFT", "imaginary_mode_cm-1": "299i", "enthalpy_over_the_free_reactants_at_298_K_kJ_mol": {"ωB97M-V": -59.2, "PW6B95-D3(BJ)": -70.6, "PBE0-D3(BJ)": -68.8, "r²SCAN-D4": -69.0, "CCSD(T)": -63.7, "range": "11.4 kJ/mol, 17% of their mean size", "signs": "agree"}, "of_which_zero_point_kJ_mol": 15.0, "entropy_at_298_K_J_mol_K": -174.3, "parting": ["Hf–O 1.95 Å, order 0.88", "Al–H 2.09 Å, order 0.20"], "forming": ["Hf–H 1.89 Å, order 0.77", "Al–O 2.28 Å, order 0.25"], "other_bonds_between_the_two": ["Hf–Al 2.82 Å, order 0.31", "H–Al 1.67 Å, order 0.60"], "charge_on_the_first_reactants_atoms_e": 0.14, "structure_Å": "Hf 0.00 0.00 0.00; C 0.69 -2.21 -2.36; H -0.09 -2.59 -3.04; H 1.08 -3.03 -1.75; H 1.51 -1.77 -2.95; O 0.12 -1.22 -1.51; C 2.81 0.75 1.59; H 3.61 0.03 1.38; H 2.64 0.78 2.68; H 3.14 1.75 1.26; O 1.63 0.38 0.93; H -1.22 -0.49 1.34; H -1.93 0.21 -0.83; Al -1.43 0.18 -2.42; H -1.91 -1.13 -3.19; H -1.51 1.51 -3.30; H -0.06 1.33 -1.33"}], "lowest_complexes_found": [{"what": "the reactants' complex", "enthalpy_over_the_free_reactants_at_298_K_kJ_mol": {"ωB97M-V": -144.2, "PW6B95-D3(BJ)": -154.9, "PBE0-D3(BJ)": -158.4, "r²SCAN-D4": -160.8, "range": "16.6 kJ/mol, 11% of their mean size", "signs": "agree"}, "entropy_at_298_K_J_mol_K": -153.6, "parting": ["Hf–O 1.90 Å, order 1.10", "Al–H 1.69 Å, order 0.55"], "forming": ["Hf–H 2.05 Å, order 0.40", "Al–O 4.06 Å, order 0.00"], "other_bonds_between_the_two": ["Hf–Al 2.92 Å, order 0.38", "H–Al 1.70 Å, order 0.51"], "charge_on_the_first_reactants_atoms_e": 0.09}]}], "rates": {"°C": [100, 200, 300, 400], "log10_rate_constant_cm3_per_molecule_and_s": {"ωB97M-V": [-18.6, -16.5, -15.1, -14.1], "PW6B95-D3(BJ)": [-19.0, -16.8, -15.4, -14.4], "PBE0-D3(BJ)": [-19.1, -16.9, -15.4, -14.4], "r²SCAN-D4": [-19.0, -16.8, -15.4, -14.4], "CCSD(T)": [-19.6, -17.3, -15.8, -14.7], "range": [1.0, 0.8, 0.7, 0.6]}, "ωB97M-V_log10_chance_per_collision": [-9.2, -7.2, -5.8, -4.9], "ωB97M-V_limited_at_300_°C_by": "the products' parting, so this is only a ceiling, and the need to line up can make the real rate far lower", "ωB97M-V_tunnelling_factor_at_the_highest_saddle": [1.0, 1.0, 1.0, 1.0]}, "doubts": ["Some of these results are doubtful; see the notes after them."], "notes_on_the_results": {"doubts": ["Its highest saddle lies below the free reactants in electronic energy, where transition-state theory overstates the rate. No barrier was sought on the way into the complex before it.", "At 100 °C and 1 bar a complex's free energy in ωB97M-V is 86 kJ/mol under both the free reactants' and the products'. So once collisions have cooled it the pair can be held there, and the products may come far more slowly than this rate, which counts only free reactants."]}, "run_times": ["search over shapes, conformers and spins, with the learned potential OrbMol-v2, 4 runs (4 to 13 atoms): 13 to 34 s each on 4 vCPUs (AMD EPYC, Intel Xeon).", "ωB97X-D3(BJ) relaxations and vibrations, and single points in four functionals, in PySCF (13 atoms): 307 s on 8 vCPUs (AMD EPYC).", "ωB97X-D3(BJ) relaxations and vibrations, and single points in four functionals, in PySCF, 3 runs (4 to 9 atoms): 15 to 253 s each on 4 vCPUs (AMD EPYC, Intel Xeon).", "search for a reaction's path, with the learned potential OrbMol-v2 (17 atoms): 504 s on 16 vCPUs (AMD EPYC).", "ωB97X-D3(BJ) saddle search and vibrations, and single points in four functionals, in PySCF (17 atoms): 1,276 s on 8 vCPUs (AMD EPYC).", "ωB97X-D3(BJ) relaxation of a complex, its vibrations, and single points in four functionals, in PySCF (17 atoms): 883 s on 8 vCPUs (Intel Xeon).", "CCSD(T) in a triple-zeta basis, and MP2 in that and a quadruple-zeta one, in PySCF, 2 runs (13 to 17 atoms): 1,417 to 5,419 s each on 16 vCPUs (Intel Xeon).", "CCSD(T) in a triple-zeta basis, and MP2 in that and a quadruple-zeta one, in PySCF, 2 runs (4 to 8 atoms): 7 to 126 s each on 4 vCPUs (AMD EPYC, Intel Xeon).", "CCSD(T) in a triple-zeta basis, and MP2 in that and a quadruple-zeta one, in PySCF (9 atoms): 240 s on 8 vCPUs (AMD EPYC)."]}